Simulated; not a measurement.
{"formula": "Sc3TaO7", "space_group": "Cmcm", "property": "orbital make-up of the electronic states", "method": {"name": "r²SCAN, with Löwdin's projections of the states", "program": "our DFT code", "known_error": "In our tests on 61 crystals, our DFT code and VASP agreed within 0.05 eV on a centre and 1 point on a share nine times in ten, but another choice of orbitals often changes a share by 10 to 60% of itself, and typically moves a centre by 0.1 eV, or by 0.3 for an early metal's d and 0.7 for a metal's p."}, "notes": ["Our DFT code projects the states on free atoms' orbitals, made orthogonal by Löwdin's method, and our own script averages over energy, so counts and shares are approximate.", "A shell's centre is the mean energy of the middle 80% of its filled states, over all its element's atoms, and its marks are the means around their 10% and 90% points. Its count includes its share of the bonds, so a formally empty shell has one too.", "What a shell has below the lowest energy that is counted, as in the 2s bands of N, O and F, is left out, so its count can be short.", "Energies are from the valence-band top, and states are counted down to −12 eV. A shell may have gaps between its marks, so its centre is a mean and needn't be a level. Weight in a distant band can pull a mark far out, and the centre too.", "The shares of the highest filled and the lowest empty state are means over any states that are degenerate with them. Those within 0.3 eV can differ, since a flatter band nearby can outweigh that state.", "The rest of the states lies in shells that aren't named, such as most elements' outer s, or in no orbital, as between the atoms. Most metals' empty p shells aren't projected on, so their neighbours' counts and shares take in part of that weight.", "The d shell of Sc is wide enough to take in part of the neighbours' states, so its weight in the filled states can be too high.", "These states are calculated without spin–orbit coupling, which would split Ta 5d.", "The remaining notes are on the crystal's structure and ground state.", "In a wide-gap oxide of Ti, V, Nb, Ta, Mo or W, the gap in r²SCAN is typically 0 to 15% below the measured edge of absorption, by our tests."], "structure": {"cell": {"a": 7.063, "b": 9.992, "c": 7.141}, "sites": [["Sc", "4a", 0, 0, 0], ["Sc", "8g", 0.2309, 0.2644, 0.25], ["Ta", "4b", 0, 0.5, 0], ["O", "4c", 0, 0.1425, 0.25], ["O", "4c", 0, 0.4186, 0.25], ["O", "4c", 0, 0.8724, 0.25], ["O", "16h", 0.2055, 0.3725, 0.5392]], "relaxed_in": "r²SCAN", "starting_structure": "a guess, made by putting other elements into another crystal's structure, and relaxing or resizing it with learned potentials"}, "values": {"filled_shells": {"Sc 3d": {"electrons_per_atom": 1.1, "centre_eV": -2.72, "lower_mark_eV": -4.6, "upper_mark_eV": -1.0}, "Ta 5d": {"electrons_per_atom": 2.3, "centre_eV": -4.48, "lower_mark_eV": -5.9, "upper_mark_eV": -2.1}, "O 2p": {"electrons_per_atom": 5.0, "centre_eV": -2.48, "lower_mark_eV": -4.8, "upper_mark_eV": -0.7}}, "shares_within_0.3_eV_of_the_valence_band_top_percent": {"O 2p": 94, "Sc 3d": 4, "Ta 5d": 1, "the rest": 2}, "shares_within_0.3_eV_of_the_conduction_band_bottom_percent": {"Ta 5d": 56, "O 2p": 19, "Sc 3d": 16, "the rest": 9}, "shares_of_the_highest_filled_state_percent": {"O 2p": 96, "Sc 3d": 3, "the rest": 1}, "shares_of_the_lowest_empty_state_percent": {"Ta 5d": 61, "O 2p": 16, "Sc 3d": 12, "the rest": 11}}, "ground_state": {"method": "r²SCAN", "program": "our DFT code", "energy_above_hull_meV_per_atom": 108, "magnetic_order": "none"}, "notes_on_the_results": {"notes": ["The remaining notes are on the crystal's structure and ground state.", "Another structure of this formula, one built by analogy with a form of Y₃TaO₇, in space group C222_1, lies 13 meV per atom below the crystal."]}, "run_times": {"this_property": ["Our DFT code, r²SCAN single point with density of states (22 atoms, 100 k-points, 800-point k-mesh for the density of states): 35 s on 16 vCPUs (AMD EPYC)."]}}